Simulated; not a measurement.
{"formula": "CaYAg3", "space_group": "Cmcm", "property": "orbital make-up of the electronic states", "method": {"name": "r²SCAN, with Löwdin's projections of the states", "program": "our DFT code", "known_error": "In our tests on 61 crystals, our DFT code and VASP agreed within 0.05 eV on a centre and 1 point on a share nine times in ten, but another choice of orbitals often changes a share by 10 to 60% of itself, and typically moves a centre by 0.1 eV, or by 0.3 for an early metal's d and 0.7 for a metal's p."}, "notes": ["Our DFT code projects the states on free atoms' orbitals, made orthogonal by Löwdin's method, and our own script averages over energy, so counts and shares are approximate.", "A shell's centre is the mean energy of the middle 80% of its filled states, over all its element's atoms, and its marks are the means around their 10% and 90% points. Its count includes its share of the bonds, so a formally empty shell has one too.", "Energies are from the Fermi level, and states are counted down to −12 eV, or −17 for Y 4d. A shell may have gaps between its marks, so its centre is a mean and needn't be a level. Weight in a distant band can pull a mark far out, and the centre too.", "Densities of states are of both spins, and are converged to about 5%, except beside narrow peaks and in dips. Those at the Fermi level are averaged over about 0.1 eV, so beside a steep edge they take in its tail.", "The rest of the states lies in shells that aren't named, such as most elements' outer s, or in no orbital, as between the atoms. Most metals' empty p shells aren't projected on, so their neighbours' counts and shares take in part of that weight.", "The empty d shell of Ca is projected on for the shares, and not for the counts.", "The d shells of Ca and Y are wide enough to take in part of the neighbours' states, so their weight in the filled states and at the Fermi level can be too high."], "structure": {"cell": {"a": 3.634, "b": 27.9, "c": 4.716}, "sites": [["Ca", "4c", 0, 0.2064, 0.25], ["Y", "4c", 0, 0.9277, 0.25], ["Ag", "4c", 0, 0.3283, 0.25], ["Ag", "4c", 0, 0.5225, 0.25], ["Ag", "4c", 0, 0.6182, 0.25]], "relaxed_in": "r²SCAN", "starting_structure": "a guess, made by putting other elements into a known structure and scaling its cell"}, "values": {"filled_shells": {"Y 4d": {"electrons_per_atom": 2.0, "centre_eV": -2.08, "lower_mark_eV": -5.5, "upper_mark_eV": -0.2}, "Ag 4d": {"electrons_per_atom": 9.8, "centre_eV": -5.13, "lower_mark_eV": -6.0, "upper_mark_eV": -4.2}}, "states_at_the_fermi_level_per_eV_per_atom": 0.65, "mean_states_per_eV_per_atom_in_ranges_from_the_fermi_level": {"−1.5 to 0 eV": 0.41, "−0.3 to 0 eV": 0.55, "0 to 0.3 eV": 0.72, "0 to 1.5 eV": 0.75}, "shares_at_the_fermi_level_percent": {"Y 4d": 38, "Ca 3d": 19, "Ag 4d": 3, "the rest": 39}, "states_at_the_fermi_level_per_eV_per_atom_of_its_element": {"Ca 3d": 0.61, "Y 4d": 1.25, "Ag 4d": 0.036}}, "ground_state": {"method": "r²SCAN", "program": "our DFT code", "energy_above_hull_meV_per_atom": 72, "magnetic_order": "none"}, "notes_on_the_results": {"notes": ["Within 1.5 eV of the Fermi level the density of states, per eV and atom and averaged over about 0.1 eV, is highest (0.87) at +0.60 eV. Within 1.5 eV of the Fermi level it is lowest (0.31) at the lower end of that range."]}, "run_times": {"this_property": ["Our DFT code, r²SCAN single point with density of states, 2 runs (10 atoms, 800 k-points, 4,536-point k-mesh for the density of states): 92 to 95 s each on 16 vCPUs (AMD EPYC).", "Of these, the runs added for the analysis of the shells (methods run: r²SCAN) used 25 vCPU-minutes.", "Of these, the runs added for the analysis of the Fermi level (methods run: r²SCAN) used 25 vCPU-minutes.", "A calculation may also rest on runs that weren't added for it."]}}